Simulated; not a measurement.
{"material": "R-3m Sr₂NI(10-14) on P6₃/mmc WSe₂(0001)", "family": "junctions of semiconductors and insulators", "design": {"substrate": "WSe2", "film": "Sr2NI", "fit": 1}, "method": "One abrupt interface between two stoichiometric slabs in vacuum, at 0 K, with the film strained to the substrate. Indices are on the axes of each space group's standard setting. Each crystal was relaxed beforehand in r²SCAN+rVV10 in VASP. The learned potential PET-MAD ranked its faces and endings, and with D3 chose the arrangement, and but for magnetic metals and some other magnets set the film's thinning and inner displacements and each slab's far face, which DFT holds as they are. r²SCAN+rVV10 in our DFT code (PAW, 480 eV, dipole correction) relaxed up to 6 Å on each side of the interface, and the same atoms of each slab alone, for up to three pairs of endings. The values are those of the pair with the highest work of separation less the cost of its two cuts, which is the potential's less what the bare slabs gain in DFT. Band edges are those of the unstrained bulk crystals in HSE06, plus any spin–orbit shift from r²SCAN in VASP, lined up by the atoms' potentials in each slab's middle, and followed to the interface along any field there.", "check_against_measurements": {"summary": "The valence offsets were compared with published measurements on 103 pairs, whatever face was measured, and the conduction offsets on 40, many of them derived from measured gaps. They were 0.91 and 0.93 eV off (root mean square). Half of the valence offsets were within 0.38 eV, but 19 missed by over 1 eV, and the worst by 3.9 eV. Sorted afterwards, those with a face that is said to be made neutral by a partly filled plane, or with a warning of a field, did no better than predicting no change, and those with a gap of over 6 eV were about 1.2 eV off. The work and the dipole are unchecked. About a fifth of the library was added after this comparison: most of its magnets, ordered alloys and semimetals, every crystal of over 24 atoms, and those with Pr, Nd or a noble gas.", "properties": {"valence offset": {"bar": "missed, with a mean error in a change of 0.92 eV, against a bar of 0.35 and 1.76 for predicting no change", "least_change_taken_as_resolved": "0.95 eV"}, "conduction offset": {"bar": "missed, with a mean error in a change of 0.70 eV, against a bar of 0.35 and 1.42 for predicting no change", "least_change_taken_as_resolved": "0.95 eV"}}}, "known_limit": "Our DFT code often warns that a k-mesh, which is shifted off Γ, lacks the crystal's symmetry. For 107 bulk crystals with that warning, the HSE06 gaps were within 0.1 eV of VASP's. Its effect on the slabs is untested.", "warnings": ["Nothing tests how far the two crystals would react in time, or whether this interface could be grown. Other faces, endings or oxygen contents can give very different values."], "substrate": {"formula": "WSe2", "space_group": "P6_3/mmc", "lattice_lengths_A": [3.299, 3.299, 13.083], "face": "(0001)", "cells_in_the_ending": 1, "outer_planes_before_relaxing": "Se, W at 1.7 Å", "on_the_relaxed_bare_face": "each element's outermost atom lies at a depth of 0.0 Å for Se and 1.7 Å for W", "hse06_gap_eV": 1.42, "r2scan_rvv10_gap_without_spin_orbit_coupling_eV": 1.12, "spin_orbit_coupling_included": true, "bare_ionisation_energy_eV": 5.12, "bare_electron_affinity_eV": 3.7}, "film": {"formula": "Sr2NI", "space_group": "R-3m", "lattice_lengths_A": [4.003, 4.003, 23.135], "face": "(10-14)", "cells_in_the_ending": 1, "outer_planes_before_relaxing": "Sr, NI at 0.3 Å, Sr at 0.6 Å, Sr at 3.0 Å", "on_the_relaxed_bare_face": "each element's outermost atom lies at a depth of 0.0 Å for I, 0.3 Å for Sr and 0.8 Å for N", "note": "The lattice lengths are the unstrained crystal's, and the bare levels the strained film's.", "hse06_gap_eV": 2.8, "r2scan_rvv10_gap_without_spin_orbit_coupling_eV": 2.2, "spin_orbit_coupling_included": true, "bare_ionisation_energy_eV": 4.15, "bare_electron_affinity_eV": 1.35}, "fit": "3 cells of Sr₂NI(10-14) on 11 of WSe₂(0001), with [20-2-1] along [5-4-10], in 103.7 Å² and 216 atoms; the film is strained by +0.8% and −4.7% in the plane and +1.3% along its normal", "values": {"valence_offset_eV": 0.56, "conduction_offset_eV": 1.94, "work_of_separation_J_per_m2": 0.36, "shortest_distance_across_A": 3.33, "interface_dipole_eV": -0.41, "alignment": "staggered (type II), with the lower conduction edge in WSe₂ and the higher valence edge in Sr₂NI"}, "standard_errors": {}, "definitions": {"valence_offset_eV": "The film's valence edge less the substrate's.", "conduction_offset_eV": "The film's conduction edge less the substrate's.", "work_of_separation_J_per_m2": "The energy to part the interface into two relaxed slabs, with the film still strained.", "shortest_distance_across_A": "The shortest distance between an atom of the substrate and one of the film.", "interface_dipole_eV": "How far joining raises the film's levels against the substrate's, from where a common vacuum level puts them."}, "search": ["the learned potential PET-MAD, with D3's dispersion, relaxed 32 placings, and has a work of separation of 0.56 J/m² for this one", "WSe₂ ends, before relaxing and in one cell of its face, in Se, W at 1.7 Å", "Sr₂NI ends, before relaxing and in one cell of its face, in Sr, NI at 0.3 Å, Sr at 0.6 Å, Sr at 3.0 Å"], "other_endings": [], "bonding": "shortest distance across 3.33 Å (Sr–Se, the film's atom first); contacts within 1.17 times their covalent radii and 0.7 Å of both atoms' shortest: Sr–Se 4.8 per nm² at 3.33–3.66 Å", "structure": {"cell_A": [[-1.65, 8.572, 0.0], [-11.548, -2.857, 0.0], [0.0, 0.0, 60.48]], "symbols": "Se W Se Se W Se Se W Se Se W Se Se W Se Se W Se Se W Se Se W Se Se W Se Se W Se Se W Se Se W Se Se W Se Se W Se Se W Se Se W Se Se W Se Se W Se Se W Se Se W Se Se W Se Se W Se Se W Se Se W Se Se W Se Se W Se Se W Se Se W Se Se W Se Se W Se Se W Se Se W Se Se W Se Se W Se Se W Se Se W Se Se W Se Se W Se Se W Se Se W Se Se W Se Se W Se Se W Se Se W Se Sr N I Sr Sr N I Sr Sr N I Sr Sr N I Sr Sr N I Sr Sr N I Sr Sr N I Sr Sr N I Sr Sr N I Sr Sr N I Sr Sr N I Sr Sr N I Sr Sr N I Sr Sr N I Sr Sr N I Sr Sr N I Sr Sr N I Sr Sr N I Sr Sr N I Sr Sr N I Sr Sr N I Sr", "substrate_atoms": 132, "positions_from_the_learned_potential_A": [[-8.24, 0.95, 7.75], [-9.89, 1.9, 9.41], [-8.24, 0.95, 11.07], [-9.9, 1.9, 14.39], [-8.25, 0.95, 16.05], [-9.9, 1.9, 17.72], [-8.25, 0.95, 20.93], [-9.9, 1.9, 22.59], [-8.25, 0.95, 24.26], [-9.94, 1.91, 27.57], [-8.29, 0.96, 29.23], [-9.94, 1.91, 30.9], [-9.89, 3.8, 7.75], [-11.54, 4.76, 9.41], [-9.89, 3.8, 11.07], [-11.55, 4.76, 14.39], [-9.9, 3.81, 16.05], [-11.55, 4.76, 17.72], [-9.9, 3.81, 20.93], [-11.55, 4.76, 22.59], [-9.9, 3.81, 24.26], [-11.58, 4.77, 27.57], [-9.93, 3.81, 29.23], [-11.57, 4.76, 30.88], [-4.94, 0.95, 7.75], [-6.59, 1.9, 9.41], [-4.95, 0.95, 11.07], [-6.6, 1.9, 14.39], [-4.95, 0.95, 16.05], [-6.6, 1.9, 17.72], [-4.95, 0.95, 20.93], [-6.6, 1.9, 22.59], [-4.95, 0.95, 24.26], [-6.63, 1.92, 27.57], [-4.98, 0.96, 29.23], [-6.63, 1.91, 30.88], [-6.59, 3.8, 7.75], [-8.24, 4.76, 9.41], [-6.59, 3.8, 11.07], [-8.25, 4.76, 14.39], [-6.6, 3.81, 16.05], [-8.25, 4.76, 17.72], [-6.6, 3.81, 20.93], [-8.25, 4.76, 22.59], [-6.6, 3.81, 24.26], [-8.28, 4.77, 27.57], [-6.63, 3.82, 29.23], [-8.28, 4.76, 30.89], [-8.24, 6.66, 7.75], [-8.24, -0.96, 9.41], [-8.24, 6.66, 11.07], [-8.25, -0.95, 14.39], [-8.25, 6.67, 16.05], [-8.25, -0.95, 17.72], [-8.25, 6.67, 20.93], [-8.25, -0.95, 22.59], [-8.25, 6.67, 24.26], [-8.29, -0.94, 27.57], [-8.29, 6.67, 29.23], [-8.29, -0.94, 30.88], [-1.64, 0.95, 7.75], [-3.3, 1.9, 9.41], [-1.65, 0.95, 11.07], [-3.3, 1.9, 14.39], [-1.65, 0.95, 16.05], [-3.3, 1.9, 17.72], [-1.65, 0.95, 20.93], [-3.3, 1.9, 22.59], [-1.65, 0.95, 24.26], [-3.33, 1.92, 27.58], [-1.68, 0.95, 29.24], [-3.34, 1.9, 30.89], [-3.29, 3.8, 7.75], [-4.95, 4.76, 9.41], [-3.3, 3.8, 11.07], [-4.95, 4.76, 14.39], [-3.3, 3.81, 16.05], [-4.95, 4.76, 17.72], [-3.3, 3.81, 20.93], [-4.95, 4.76, 22.59], [-3.3, 3.81, 24.26], [-4.98, 4.77, 27.58], [-3.34, 3.82, 29.25], [-4.99, 4.78, 30.91], [-4.94, 6.66, 7.75], [-4.95, -0.96, 9.41], [-4.95, 6.66, 11.07], [-4.95, -0.95, 14.39], [-4.95, 6.67, 16.05], [-4.95, -0.95, 17.72], [-4.95, 6.67, 20.93], [-4.95, -0.95, 22.59], [-4.95, 6.67, 24.26], [-4.98, -0.95, 27.57], [-4.99, 6.68, 29.24], [-5.0, -0.94, 30.89], [-9.89, -1.91, 7.75], [-11.54, -0.96, 9.41], [-9.89, -1.91, 11.07], [-11.55, -0.95, 14.39], [-9.9, -1.9, 16.05], [-11.55, -0.95, 17.72], [-9.9, -1.9, 20.93], [-11.55, -0.95, 22.59], [-9.9, -1.9, 24.26], [-11.58, -0.94, 27.57], [-9.94, -1.9, 29.23], [-11.58, -0.94, 30.9], [-11.54, 0.95, 7.75], [-1.65, 4.76, 9.41], [-11.54, 0.95, 11.07], [-1.65, 4.76, 14.39], [-11.55, 0.95, 16.05], [-1.65, 4.76, 17.72], [-11.55, 0.95, 20.93], [-1.65, 4.76, 22.59], [-11.55, 0.95, 24.26], [-1.69, 4.77, 27.58], [-11.59, 0.96, 29.25], [-1.69, 4.77, 30.91], [-1.64, 6.66, 7.75], [-3.3, 7.61, 9.41], [-1.65, 6.66, 11.07], [-3.3, 7.62, 14.39], [-1.65, 6.67, 16.05], [-3.3, 7.62, 17.72], [-1.65, 6.67, 20.93], [-3.3, 7.62, 22.59], [-1.65, 6.67, 24.26], [-3.33, 7.63, 27.57], [-1.68, 6.67, 29.24], [-3.33, 7.62, 30.89], [-10.69, 4.89, 52.48], [-8.44, 3.9, 51.98], [-7.61, -0.41, 52.73], [-10.04, 1.7, 51.89], [-12.29, 2.82, 49.51], [-10.02, 1.6, 49.25], [-10.85, 5.99, 49.33], [-7.76, 0.47, 48.97], [-10.01, 1.61, 46.61], [-7.76, 0.43, 46.28], [-8.59, 4.72, 46.27], [-9.35, -1.7, 45.94], [-11.61, -0.57, 43.59], [-9.36, -1.74, 43.26], [-10.18, 2.54, 43.26], [-8.75, 5.65, 42.93], [-9.36, -1.79, 40.58], [-8.76, 5.6, 40.25], [-7.93, 1.32, 40.25], [-10.35, 3.48, 39.92], [-12.6, 4.59, 37.53], [-10.33, 3.45, 37.32], [-9.51, -0.88, 37.24], [-8.07, 2.25, 36.96], [-10.31, 3.32, 34.48], [-11.89, 1.18, 34.51], [-12.77, 5.48, 34.23], [-9.68, 0.18, 33.85], [-6.84, 5.84, 52.48], [-4.59, 4.86, 51.98], [-3.76, 0.55, 52.73], [-6.19, 2.65, 51.89], [-8.44, 3.78, 49.51], [-6.18, 2.55, 49.25], [-7.0, 6.94, 49.33], [-3.91, 1.43, 48.97], [-6.17, 2.56, 46.61], [-3.91, 1.38, 46.28], [-4.74, 5.67, 46.27], [-5.5, -0.75, 45.94], [-7.76, 0.38, 43.59], [-5.51, -0.79, 43.26], [-6.33, 3.49, 43.26], [-4.9, 6.6, 42.93], [-5.51, -0.84, 40.58], [-4.91, 6.56, 40.25], [-4.08, 2.27, 40.25], [-6.5, 4.43, 39.92], [-8.75, 5.54, 37.53], [-6.48, 4.4, 37.33], [-5.66, 0.08, 37.26], [-4.22, 3.21, 36.97], [-6.46, 4.26, 34.45], [-8.04, 2.13, 34.5], [-8.9, 6.43, 34.23], [-5.81, 1.1, 33.92], [-2.99, 6.8, 52.48], [-12.29, 2.95, 51.98], [-11.46, -1.36, 52.73], [-2.34, 3.61, 51.89], [-4.59, 4.73, 49.51], [-2.33, 3.51, 49.25], [-3.15, 7.89, 49.33], [-11.61, -0.48, 48.97], [-2.32, 3.51, 46.61], [-11.61, -0.52, 46.28], [-12.43, 3.76, 46.27], [-1.65, 0.21, 45.94], [-3.91, 1.34, 43.59], [-1.66, 0.16, 43.26], [-2.48, 4.45, 43.26], [-12.6, 4.7, 42.93], [-1.66, 0.11, 40.58], [-12.6, 4.65, 40.25], [-11.78, 0.37, 40.25], [-2.65, 5.38, 39.92], [-4.9, 6.49, 37.53], [-2.63, 5.36, 37.32], [-1.82, 1.03, 37.26], [-11.91, 1.3, 36.97], [-2.61, 5.22, 34.49], [-4.2, 3.07, 34.51], [-5.05, 7.37, 34.22], [-1.96, 2.08, 33.91]], "relaxed_positions_A": [[-8.24, 0.95, 7.75], [-9.89, 1.9, 9.41], [-8.24, 0.95, 11.07], [-9.9, 1.9, 14.39], [-8.25, 0.95, 16.05], [-9.9, 1.9, 17.72], [-8.25, 0.95, 20.93], [-9.9, 1.9, 22.59], [-8.25, 0.95, 24.26], [-9.93, 1.91, 27.51], [-8.28, 0.97, 29.18], [-9.93, 1.92, 30.86], [-9.89, 3.8, 7.75], [-11.54, 4.76, 9.41], [-9.89, 3.8, 11.07], [-11.55, 4.76, 14.39], [-9.9, 3.81, 16.05], [-11.55, 4.76, 17.72], [-9.9, 3.81, 20.93], [-11.55, 4.76, 22.59], [-9.9, 3.81, 24.26], [-11.57, 4.77, 27.51], [-9.92, 3.81, 29.17], [-11.56, 4.76, 30.83], [-4.94, 0.95, 7.75], [-6.59, 1.9, 9.41], [-4.95, 0.95, 11.07], [-6.6, 1.9, 14.39], [-4.95, 0.95, 16.05], [-6.6, 1.9, 17.72], [-4.95, 0.95, 20.93], [-6.6, 1.9, 22.59], [-4.95, 0.95, 24.26], [-6.62, 1.92, 27.51], [-4.98, 0.96, 29.18], [-6.63, 1.92, 30.85], [-6.59, 3.8, 7.75], [-8.24, 4.76, 9.41], [-6.59, 3.8, 11.07], [-8.25, 4.76, 14.39], [-6.6, 3.81, 16.05], [-8.25, 4.76, 17.72], [-6.6, 3.81, 20.93], [-8.25, 4.76, 22.59], [-6.6, 3.81, 24.26], [-8.27, 4.77, 27.51], [-6.62, 3.82, 29.19], [-8.27, 4.76, 30.84], [-8.24, 6.66, 7.75], [-8.24, -0.96, 9.41], [-8.24, 6.66, 11.07], [-8.25, -0.95, 14.39], [-8.25, 6.67, 16.05], [-8.25, -0.95, 17.72], [-8.25, 6.67, 20.93], [-8.25, -0.95, 22.59], [-8.25, 6.67, 24.26], [-8.28, -0.94, 27.51], [-8.28, 6.67, 29.18], [-8.28, -0.93, 30.84], [-1.64, 0.95, 7.75], [-3.3, 1.9, 9.41], [-1.65, 0.95, 11.07], [-3.3, 1.9, 14.39], [-1.65, 0.95, 16.05], [-3.3, 1.9, 17.72], [-1.65, 0.95, 20.93], [-3.3, 1.9, 22.59], [-1.65, 0.95, 24.26], [-3.33, 1.92, 27.53], [-1.68, 0.96, 29.18], [-3.33, 1.91, 30.86], [-3.29, 3.8, 7.75], [-4.95, 4.76, 9.41], [-3.3, 3.8, 11.07], [-4.95, 4.76, 14.39], [-3.3, 3.81, 16.05], [-4.95, 4.76, 17.72], [-3.3, 3.81, 20.93], [-4.95, 4.76, 22.59], [-3.3, 3.81, 24.26], [-4.97, 4.77, 27.52], [-3.33, 3.82, 29.2], [-4.98, 4.78, 30.87], [-4.94, 6.66, 7.75], [-4.95, -0.96, 9.41], [-4.95, 6.66, 11.07], [-4.95, -0.95, 14.39], [-4.95, 6.67, 16.05], [-4.95, -0.95, 17.72], [-4.95, 6.67, 20.93], [-4.95, -0.95, 22.59], [-4.95, 6.67, 24.26], [-4.98, -0.94, 27.52], [-4.98, 6.68, 29.19], [-4.99, -0.95, 30.84], [-9.89, -1.91, 7.75], [-11.54, -0.96, 9.41], [-9.89, -1.91, 11.07], [-11.55, -0.95, 14.39], [-9.9, -1.9, 16.05], [-11.55, -0.95, 17.72], [-9.9, -1.9, 20.93], [-11.55, -0.95, 22.59], [-9.9, -1.9, 24.26], [-11.58, -0.94, 27.52], [-9.93, -1.9, 29.18], [-11.58, -0.93, 30.86], [-11.54, 0.95, 7.75], [-1.65, 4.76, 9.41], [-11.54, 0.95, 11.07], [-1.65, 4.76, 14.39], [-11.55, 0.95, 16.05], [-1.65, 4.76, 17.72], [-11.55, 0.95, 20.93], [-1.65, 4.76, 22.59], [-11.55, 0.95, 24.26], [-1.68, 4.77, 27.52], [-11.58, 0.97, 29.19], [-1.68, 4.78, 30.88], [-1.64, 6.66, 7.75], [-3.3, 7.61, 9.41], [-1.65, 6.66, 11.07], [-3.3, 7.62, 14.39], [-1.65, 6.67, 16.05], [-3.3, 7.62, 17.72], [-1.65, 6.67, 20.93], [-3.3, 7.62, 22.59], [-1.65, 6.67, 24.26], [-3.33, 7.63, 27.52], [-1.67, 6.67, 29.18], [-3.32, 7.63, 30.84], [-10.68, 4.87, 52.5], [-8.43, 3.88, 51.99], [-7.59, -0.42, 52.75], [-10.02, 1.68, 51.91], [-12.28, 2.8, 49.52], [-10.01, 1.58, 49.26], [-10.83, 5.97, 49.35], [-7.74, 0.45, 48.98], [-10.0, 1.59, 46.62], [-7.74, 0.41, 46.29], [-8.57, 4.7, 46.29], [-9.34, -1.72, 45.96], [-11.6, -0.59, 43.61], [-9.34, -1.76, 43.28], [-10.17, 2.52, 43.28], [-8.73, 5.63, 42.95], [-9.35, -1.81, 40.6], [-8.74, 5.59, 40.27], [-7.92, 1.3, 40.27], [-10.33, 3.46, 39.94], [-12.59, 4.59, 37.58], [-10.33, 3.44, 37.28], [-9.5, -0.89, 37.21], [-8.06, 2.23, 37.01], [-10.31, 3.34, 34.62], [-11.89, 1.17, 34.54], [-12.76, 5.48, 34.14], [-9.66, 0.18, 33.94], [-6.83, 5.83, 52.5], [-4.58, 4.84, 51.99], [-3.75, 0.53, 52.75], [-6.18, 2.63, 51.91], [-8.43, 3.76, 49.52], [-6.16, 2.54, 49.26], [-6.99, 6.92, 49.35], [-3.9, 1.41, 48.98], [-6.15, 2.54, 46.62], [-3.89, 1.36, 46.29], [-4.72, 5.65, 46.29], [-5.49, -0.76, 45.96], [-7.75, 0.36, 43.61], [-5.49, -0.81, 43.28], [-6.32, 3.47, 43.28], [-4.88, 6.58, 42.95], [-5.5, -0.86, 40.6], [-4.89, 6.54, 40.27], [-4.07, 2.25, 40.27], [-6.48, 4.41, 39.94], [-8.74, 5.54, 37.58], [-6.48, 4.39, 37.28], [-5.65, 0.06, 37.22], [-4.21, 3.19, 37.02], [-6.46, 4.29, 34.62], [-8.04, 2.12, 34.54], [-8.89, 6.43, 34.14], [-5.8, 1.12, 33.97], [-2.98, 6.78, 52.5], [-12.28, 2.93, 51.99], [-11.44, -1.38, 52.75], [-2.33, 3.59, 51.91], [-4.58, 4.71, 49.52], [-2.31, 3.49, 49.26], [-3.14, 7.87, 49.35], [-11.59, -0.5, 48.98], [-2.3, 3.49, 46.62], [-11.59, -0.54, 46.29], [-12.42, 3.74, 46.29], [-1.64, 0.19, 45.96], [-3.9, 1.32, 43.61], [-1.64, 0.14, 43.28], [-2.47, 4.43, 43.28], [-12.58, 4.68, 42.95], [-1.65, 0.09, 40.6], [-12.59, 4.63, 40.27], [-11.76, 0.35, 40.27], [-2.63, 5.36, 39.94], [-4.89, 6.5, 37.58], [-2.63, 5.35, 37.28], [-1.8, 1.02, 37.22], [-11.9, 1.28, 37.01], [-2.61, 5.24, 34.63], [-4.19, 3.07, 34.54], [-5.04, 7.37, 34.15], [-1.96, 2.08, 33.97]], "largest_force_eV_per_A": 0.02}, "run_times": ["structure search with the learned potential PET-MAD and D3 (216 atoms): 239 s on 16 vCPUs (AMD EPYC).", "r²SCAN+rVV10 potentials and edges of a bulk crystal in our DFT code, 2 runs (4 to 6 atoms): 5 to 6 s each on 16 vCPUs (AMD EPYC).", "HSE06 band edges of a bulk crystal in our DFT code, 2 runs (4 to 6 atoms): 7 to 15 s each on 16 vCPUs (AMD EPYC).", "r²SCAN+rVV10 relaxation of a slab in our DFT code, 3 runs (84 to 216 atoms): 90 to 1,438 s each on 16 vCPUs (AMD EPYC, Intel Xeon).", "r²SCAN+rVV10 single point of a slab in our DFT code (216 atoms): 383 s on 60 vCPUs (AMD EPYC).", "r²SCAN+rVV10 single point of a slab in our DFT code, 2 runs (84 to 132 atoms): 36 to 245 s each on 16 vCPUs (AMD EPYC)."]}